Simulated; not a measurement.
{"property": "nucleation of a metal on a surface: a small cluster, flat against heaped", "metal": "Zn", "atoms": 3, "substrate": "Cu(111)", "series": ["Zn clusters on Cu(111), by the number of atoms", "Clusters of 3 atoms on Cu(111), by the metal", "Clusters of 3 Zn atoms, by the substrate"], "slab": "The slab was cut from the bulk crystal, and its lowest 32 atoms are held. Its cell has 64 atoms.", "method": "Plane-wave PAW DFT, with a dipole correction, a 3×3 k-mesh and 0.15 eV of Gaussian smearing, from which the energies are extrapolated to none. r²SCAN+rVV10 (cutoff 450 eV) chose the structures. RPBE (420 eV) and PBEsol (420 eV) relaxed those again wherever they give a value, with no wider search. Each of these has its own lattice constant. In the DFT code each final energy had a search for lower electronic states with collinear spins, which doesn't try every magnetic order. There is no spin–orbit, zero-point or thermal term, and no vibrations were calculated. The free atom is in each method's lowest state, which needn't be the real atom's.", "search": "The learned potentials PET-MAD-S v1.6.0 and PET-OMat-S v1.0.0 (with D3) relaxed 200 random, grown and altered starts, and any that split or came within 4.3 Å of its periodic image was dropped. r²SCAN+rVV10 at 450 eV on a 2×2 k-mesh shifted off Γ began to relax 11 of their low structures, and went on with 8, of which 3 had the full settings. A potential also chose some of the relaxations' steps, but every structure here ends on DFT's own forces (at most 0.06 eV/Å, or 0.08 in the other relaxed methods).", "definitions": "A cluster is heaped if an atom sits on top of others, or stands over 1.2 Å above one and clearly further from the slab, so an upright one counts. Any other is called flat, and can be tilted, puckered or even three-dimensional. Either may be a saddle. One under which a bond of the slab has parted counts apart, as reacted. Reactions, alloying and defects weren't searched for. But for their difference, the energies are of the lower of flat and heaped, and a positive binding is a gain.", "known_errors": "This method missed our own marks against measurements. In r²SCAN+rVV10, dimers' binding on metals had a median error of 47% (0.09 eV; always guessing the measured median gives 34%), too strong in 6 of 14, with the right sign in 10 of 11 changes over 0.1 eV. Lone atoms' binding, nearly all on metals, had a median error of 26% (0.53 eV; always guessing the measured median gives 15%), too strong in 21 of 26, with the right sign in 48 of 62 changes over 0.1 eV. Whether the flat cluster of six is the lower gave the observed wetting in 50 of 59 pairs, and wrongly said 'wets' in 9 and 'does not wet' in 0, while guessing that metals alone are wetted gets 50. No nitride, silica or passivated face was among these. A search of twice the effort from another seed, on 25 random pairs of this sort, ended over 0.1 eV lower for 8 of 129 structures and as much higher for 1 (by at most 1.2 eV, or 11% of that one's binding against free atoms). It found 6 forms that the first hadn't, and missed 3. With a denser mesh (and a metal one layer thicker) or a wider sheet, the binding per atom of 12 clusters of four against free atoms moved by at most 0.09 eV (2%). Heaped less flat moved by at most 0.11 eV (10% of its mean size), but for one case whose new search missed the lowest heap, by 2.0 eV.", "energies_eV": {"heaped less flat, for the whole cluster (positive if flat is lower)": {"r²SCAN+rVV10": 1.22, "RPBE": 0.62, "PBEsol": 1.17}, "binding per atom, against lone adatoms": {"r²SCAN+rVV10": 0.09, "RPBE": 0.01, "PBEsol": 0.09}, "binding of the last atom, against a lone adatom": {"r²SCAN+rVV10": 0.27, "RPBE": 0.12, "PBEsol": 0.28}, "energy per atom over the bulk metal": {"r²SCAN+rVV10": 0.08, "RPBE": 0.0, "PBEsol": 0.08}, "binding per atom, against free atoms": {"r²SCAN+rVV10": 1.61, "RPBE": 0.74, "PBEsol": 1.51}}, "agreement_on_the_sign": {"heaped less flat, for the whole cluster (positive if flat is lower)": "all 3 methods agree", "binding per atom, against lone adatoms": "too close to tell, as a value is within 0.04 eV of zero"}, "changes_of_form": ["Of the heaped structures that r²SCAN+rVV10 followed, 3 became flat. So the one that is given may be barely stable, or a saddle."], "structures_in_r²SCAN+rVV10": {"surface_cell_ang": [[10.07, 0.0], [5.04, 8.72]], "flat": {"shape": "planar", "raised_atoms": 0, "distances_between_neighbours_ang": [2.59, 2.59, 2.59], "each_atom's_nearest_in_the_slab_ang": ["Cu 2.43, Cu 2.50, Cu 2.50", "Cu 2.43, Cu 2.50, Cu 2.50", "Cu 2.43, Cu 2.50, Cu 2.50"], "heights_over_the_clean_slab's_highest_atom_but_H_ang": [1.97, 1.97, 1.97], "largest_move_of_a_slab_atom_but_H_ang": 0.07, "bader_charge_e": 0.38, "atoms'_Hirshfeld_moments_muB": [0.0, 0.0, 0.0], "moment_of_the_cell_muB": 0.0, "work_function_eV": 4.33, "binding_within_the_cluster_lifted_off_and_frozen_eV": 0.44, "binding_of_that_frozen_cluster_to_the_slab_eV": 4.39, "distance_to_its_periodic_image_ang": 7.5, "atoms_from_its_middle_ang": ["Zn -1.29 -0.75 0.00", "Zn 1.29 -0.75 0.00", "Zn 0.00 1.49 0.00"], "nearest_slab_atoms_ang": ["Cu -2.54 -1.47 -1.96", "Cu 0.00 2.93 -1.95", "Cu 2.54 -1.46 -1.95", "Cu -1.31 0.76 -2.00", "Cu 0.00 -1.51 -2.00", "Cu 1.31 0.76 -1.99"]}, "heaped": {"shape": "planar", "raised_atoms": 1, "distances_between_neighbours_ang": [2.48, 2.6], "each_atom's_nearest_in_the_slab_ang": ["Cu 2.41, Cu 2.45, Cu 2.46", "Cu 4.33", "Cu 2.41, Cu 2.45, Cu 2.47"], "heights_over_the_clean_slab's_highest_atom_but_H_ang": [1.94, 4.24, 1.94], "largest_move_of_a_slab_atom_but_H_ang": 0.04, "bader_charge_e": 0.36, "atoms'_Hirshfeld_moments_muB": [0.0, 0.0, 0.0], "moment_of_the_cell_muB": 0.0, "work_function_eV": 3.93, "binding_within_the_cluster_lifted_off_and_frozen_eV": 0.14, "binding_of_that_frozen_cluster_to_the_slab_eV": 3.47, "distance_to_its_periodic_image_ang": 6.9, "atoms_from_its_middle_ang": ["Zn -0.31 0.46 -0.76", "Zn -0.65 1.35 1.53", "Zn 0.97 -1.80 -0.77"], "nearest_slab_atoms_ang": ["Cu 1.00 -3.24 -2.70", "Cu -1.55 1.19 -2.70", "Cu -0.29 -1.02 -2.71", "Cu 1.01 1.19 -2.71", "Cu 2.29 -1.02 -2.70"]}}, "lone_adatom": {"binding_against_the_free_atom_eV": {"r²SCAN+rVV10": 1.52, "RPBE": 0.73, "PBEsol": 1.41}, "in_r²SCAN+rVV10": {"each_atom's_nearest_in_the_slab_ang": ["Cu 2.41, Cu 2.41, Cu 2.41"], "heights_over_the_clean_slab's_highest_atom_but_H_ang": [1.89], "largest_move_of_a_slab_atom_but_H_ang": 0.03, "bader_charge_e": 0.2, "atoms'_Hirshfeld_moments_muB": [0.0], "moment_of_the_cell_muB": 0.0, "work_function_eV": 4.44}}, "free_atom's_unpaired_electrons": {"r²SCAN+rVV10": 0.0, "RPBE": 0.0, "PBEsol": 0.0}, "bulk_metal_cohesive_energy_eV": {"r²SCAN+rVV10": 1.69, "RPBE": 0.74, "PBEsol": 1.58}, "clean_slab_in_r²SCAN+rVV10": {"work_function_eV": 4.93}, "other_runs": "Those of the lone adatom, the clean slab and the other references are in this pair's record of two atoms, and each smaller cluster's in its own.", "run_times": ["search for a cluster's structures on the learned potential PET-MAD-S v1.6.0 (67 atoms): 337 s on 8 vCPUs (Intel Xeon).", "search for a cluster's structures on the learned potential PET-OMat-S v1.0.0 (67 atoms): 156 s on 8 vCPUs (AMD EPYC).", "r²SCAN+rVV10 points of a first look at a cluster (first steps chosen on PET-MAD-S v1.6.0, corrected to them), in the DFT code, 5 runs (67 atoms): 18 to 26 s each on one H100.", "r²SCAN+rVV10 points of a first look at a cluster (first steps chosen on PET-OMat-S v1.0.0, corrected to them), in the DFT code, 6 runs (67 atoms): 15 to 22 s each on one H100.", "r²SCAN+rVV10 points that relax a cluster (first steps chosen on PET-MAD-S v1.6.0, corrected to them), in the DFT code, 2 runs (67 atoms): 27 to 29 s each on one H100.", "r²SCAN+rVV10 points that relax a cluster (first steps chosen on PET-OMat-S v1.0.0, corrected to them), in the DFT code (67 atoms): 24 s on one H100.", "r²SCAN+rVV10 points that relax a cluster, with the search for lower states (first steps chosen on PET-OMat-S v1.0.0, corrected to them), in the DFT code, 3 runs (67 atoms): 32 to 45 s each on one H100.", "RPBE points that relax a cluster, with the search for lower states (first steps chosen on PET-OMat-S v1.0.0, corrected to them), in the DFT code, 2 runs (67 atoms): 24 to 27 s each on one H100.", "PBEsol points that relax a cluster, with the search for lower states (first steps chosen on PET-OMat-S v1.0.0, corrected to them), in the DFT code, 2 runs (67 atoms): 22 to 35 s each on one H100.", "r²SCAN+rVV10 single points of a cluster lifted off its slab, with the search for lower states, in the DFT code, 2 runs (3 atoms): 11 to 12 s each on one H100."]}